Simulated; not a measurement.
{"title": "Ordered monolayers of R–SO₃H (R = 1H,1H,2H,2H-perfluorodecyl) on bare Au(111)", "method": "Plane-wave PAW DFT in VASP 6.6.1, at 0 K with no vibrations. rev-vdW-DF2 relaxed the structures, and r²SCAN+rVV10, optB88-vdW and BEEF-vdW are single points on those. The three vdW-DFs use VASP's recommended PAW datasets at 500 eV, and r²SCAN+rVV10 harder ones at 600 eV. The single points have real-space projectors, a dipole correction and on a metal a finer mesh of k-points than the relaxations. Smearing is Gaussian, of 0.15 eV on a metal and otherwise 0.03, and energies are extrapolated to none. At each density, rigid molecules with extended chains were packed from random starts, the learned potential PET-MAD-S with D3 relaxed and varied the best of those, and DFT relaxed the lowest few. The free molecule is the lowest of up to four conformers, with its chain extended.", "known_errors": "This kind of calculation missed our marks against measured monolayers, each of which was compared at its measured density, or else at the one with the lowest energy per molecule. For 33 layers the change of work function was off by 0.5 to 0.6 eV (69 to 87%, by the functional), mostly too negative, which is about as poor as guessing one value. Only 8 of those were measured from a clean face, and there rev-vdW-DF2 was off by 0.4 eV (56%). The tilts of 22 were off by 23° (109%), mostly too large. The thicknesses of 13 were off by 18%, and the densities of 18 by 19%, both mostly too small. The energies are unchecked. A second, harder search of 55 random layers found a packing over 0.1 eV lower for 3 of them, by up to 0.3 eV (16%). It moved their changes of work function, which depend strongly on the packing, by about 0.14 eV (12%) on average, and by up to 1.6 eV. Finer k-points moved 16 layers' energies by at most 0.02 eV (0.3% on average). The layer is a perfect crystal with at most three molecules in its cell, on a flat face. So small a cell can space the heads unevenly, which overstates a layer's crowding. A real layer has disordered chains, domains and pinholes, and may rebuild the face, as thiolates do on Cu, Ag and Au by binding adatoms. The search started from the stated form of the head, with acidic protons free to move, so another form may be lower. No barrier to forming the layer, or to its falling apart, was calculated. The energies leave out the entropy that a gas loses on binding, and any solvent, so they don't by themselves say which density forms. ", "face": {"name": "bare Au(111)", "made": "The slab was cut from the bulk crystal, with 4 atomic layers. The lowest 2 are held at the bulk's places. It keeps the lattice constants of r²SCAN+rVV10, and was relaxed again in each layer's own cell.", "caveat": "The slab lacks the real face's herringbone reconstruction."}, "molecule": {"formula": "C₁₀H₅F₁₇O₃S", "smiles": "OS(=O)(=O)CCC(F)(F)C(F)(F)C(F)(F)C(F)(F)C(F)(F)C(F)(F)C(F)(F)C(F)(F)F", "R": "1H,1H,2H,2H-perfluorodecyl"}, "equation": "R–SO₃H → RSO₃* + ½ H₂", "notation": "* marks what is on the face, and a negative energy is downhill from the clean face and the gas. A tilt is from the face's normal, and the thickness runs from the clean face's highest atom to each molecule's highest, both other than H, and is averaged over the cell's molecules. The change of work function is that of the vacuum level over the face, against that under the slab.", "layers": [{"molecules_per_nm²": 3.43, "area_per_molecule_Å²": 29.1, "molecules_in_the_cell": 1, "k_points": "8×8", "energy_of_the_equation_per_molecule_eV": {"rev-vdW-DF2": -0.83, "r²SCAN+rVV10": -1.2, "optB88-vdW": -1.44, "BEEF-vdW": -0.79}, "energy_per_area_in_rev-vdW-DF2_eV_per_nm²": -2.9, "change_of_work_function_eV": {"rev-vdW-DF2": 1.28, "r²SCAN+rVV10": 1.42, "BEEF-vdW": 1.53}, "work_function_of_the_clean_slab_eV": {"rev-vdW-DF2": 5.47, "r²SCAN+rVV10": 5.28, "optB88-vdW": 5.49, "BEEF-vdW": 5.37}, "tilt_of_each_tail_degrees": [35], "thickness_Å": 14.8, "gauche_bonds_within_the_cell's_tails": 0, "each_molecule's_bonds_to_the_face_Å": ["O–Au 2.30, O–Au 2.31"], "packings_relaxed_with_the_potential": 79, "DFT's_other_packings_above_it_eV_per_molecule": [0.0, 0.06]}, {"molecules_per_nm²": 2.75, "area_per_molecule_Å²": 36.4, "molecules_in_the_cell": 1, "k_points": "6×9", "energy_of_the_equation_per_molecule_eV": {"rev-vdW-DF2": -0.77, "r²SCAN+rVV10": -1.12, "optB88-vdW": -1.32, "BEEF-vdW": -0.69}, "energy_per_area_in_rev-vdW-DF2_eV_per_nm²": -2.1, "change_of_work_function_eV": {"rev-vdW-DF2": 0.67, "r²SCAN+rVV10": 0.78, "BEEF-vdW": 0.9}, "work_function_of_the_clean_slab_eV": {"rev-vdW-DF2": 5.47, "r²SCAN+rVV10": 5.28, "optB88-vdW": 5.49, "BEEF-vdW": 5.37}, "tilt_of_each_tail_degrees": [49], "thickness_Å": 13.1, "gauche_bonds_within_the_cell's_tails": 0, "each_molecule's_bonds_to_the_face_Å": ["O–Au 2.30, O–Au 2.36"], "packings_relaxed_with_the_potential": 80, "DFT's_other_packings_above_it_eV_per_molecule": [0.03, 0.11]}, {"molecules_per_nm²": 2.29, "area_per_molecule_Å²": 43.7, "molecules_in_the_cell": 1, "k_points": "6×7", "energy_of_the_equation_per_molecule_eV": {"rev-vdW-DF2": -0.63, "r²SCAN+rVV10": -0.94, "optB88-vdW": -1.1, "BEEF-vdW": -0.51}, "energy_per_area_in_rev-vdW-DF2_eV_per_nm²": -1.4, "change_of_work_function_eV": {"rev-vdW-DF2": -0.48, "BEEF-vdW": -0.27}, "work_function_of_the_clean_slab_eV": {"rev-vdW-DF2": 5.47, "r²SCAN+rVV10": 5.28, "optB88-vdW": 5.47, "BEEF-vdW": 5.37}, "tilt_of_each_tail_degrees": [56], "thickness_Å": 12.0, "gauche_bonds_within_the_cell's_tails": 0, "each_molecule's_bonds_to_the_face_Å": ["O–Au 2.40, O–Au 2.42, O–Au 2.44"], "packings_relaxed_with_the_potential": 80, "DFT's_other_packings_above_it_eV_per_molecule": [0.01, 0.01]}], "between_the_densities": {"molecules_per_nm²_with_the_lowest_energy_per_molecule": {"rev-vdW-DF2": 3.43, "r²SCAN+rVV10": 3.43, "optB88-vdW": 3.43, "BEEF-vdW": 3.43}, "one_density_is_within_0.05_eV_of_the_lowest_in_every_method": true, "energy_of_each_added_molecule_eV": {"from 2.29 to 2.75 per nm²": {"rev-vdW-DF2": -1.5, "r²SCAN+rVV10": -2.0, "optB88-vdW": -2.4, "BEEF-vdW": -1.6}, "from 2.75 to 3.43 per nm²": {"rev-vdW-DF2": -1.1, "r²SCAN+rVV10": -1.5, "optB88-vdW": -1.9, "BEEF-vdW": -1.2}}, "note": "An added molecule's energy is a small difference between two layers, which magnifies their errors several times."}, "structure_of_one_layer": {"molecules_per_nm²": 3.43, "cell_Å": [[5.799, 0.0, 0.0], [2.899, 5.022, 0.0], [0.0, 0.0, 42.0]], "atoms_Å": ["Au 4.35 4.18 1.00 held", "Au 5.80 3.35 3.37 held", "Au 7.24 2.50 5.73", "Au 2.88 1.67 8.10", "Au 2.90 1.67 1.00 held", "Au 4.35 0.84 3.37 held", "Au 5.79 0.00 5.75", "Au 4.33 4.20 8.12", "Au 7.25 4.18 1.00 held", "Au 2.90 3.35 3.37 held", "Au 4.35 2.52 5.73", "Au 5.76 1.67 8.12", "Au 5.80 1.67 1.00 held", "Au 1.45 0.84 3.37 held", "Au 2.90 -0.01 5.73", "Au 7.21 4.21 8.09", "O 5.43 4.07 11.36", "S 6.39 3.02 11.05", "O 5.77 1.80 10.43", "O 7.57 3.50 10.25", "C 7.16 2.39 12.54", "C 8.05 3.47 13.17", "C 8.71 2.91 14.42", "F 7.76 2.38 15.26", "F 9.57 1.88 14.09", "C 9.52 3.99 15.22", "F 10.59 4.35 14.43", "F 8.72 5.09 15.37", "C 10.04 3.55 16.63", "F 8.96 3.23 17.40", "F 10.82 2.44 16.47", "C 10.87 4.64 17.40", "F 10.09 5.75 17.55", "F 11.97 4.96 16.65", "C 11.36 4.19 18.83", "F 12.16 3.10 18.69", "F 10.27 3.86 19.58", "C 12.16 5.30 19.61", "F 13.26 5.64 18.88", "F 11.37 6.40 19.76", "C 12.65 4.86 21.04", "F 13.48 3.79 20.92", "F 11.58 4.52 21.80", "C 13.44 5.96 21.83", "F 14.53 6.37 21.14", "F 12.65 7.03 22.08", "F 13.84 5.43 23.00", "H 6.34 2.08 13.20", "H 7.74 1.50 12.22", "H 8.84 3.79 12.48", "H 7.44 4.34 13.46"]}, "run_times": ["rev-vdW-DF2 relaxation of a molecule in VASP, with the learned potential PET-MAD-S choosing the steps, 3 runs (36 atoms): 554 to 1,291 s each on 32 vCPUs (AMD EPYC).", "single points of a molecule in VASP, in rev-vdW-DF2, optB88-vdW, BEEF-vdW (36 atoms): 1,272 s on 32 vCPUs (AMD EPYC).", "single points of a molecule in VASP, in r²SCAN+rVV10 (36 atoms): 409 s on 32 vCPUs (Intel Xeon).", "rev-vdW-DF2 relaxation of a molecule in VASP, with the learned potential PET-MAD-S choosing the steps (2 atoms): 160 s on 8 vCPUs (AMD EPYC).", "single points of a molecule in VASP, in rev-vdW-DF2, optB88-vdW, BEEF-vdW (2 atoms): 206 s on 8 vCPUs (AMD EPYC).", "single points of a molecule in VASP, in r²SCAN+rVV10 (2 atoms): 183 s on 8 vCPUs (AMD EPYC).", "search over packings with the learned potential PET-MAD-S and D3, 3 runs (51 to 59 atoms): 196 to 314 s each on 16 vCPUs (AMD EPYC).", "rev-vdW-DF2 relaxation in VASP, with the learned potential PET-MAD-S choosing the steps, 9 runs (51 to 59 atoms): 1,107 to 5,510 s each on 32 vCPUs (AMD EPYC, Intel Xeon).", "rev-vdW-DF2 relaxation in VASP, with the learned potential PET-MAD-S choosing the steps, 8 runs (16 to 24 atoms): 504 to 1,349 s each on 16 vCPUs (AMD EPYC, Intel Xeon).", "single points in VASP, in rev-vdW-DF2, optB88-vdW, BEEF-vdW, 5 runs (51 to 59 atoms): 1,220 to 2,134 s each on 32 vCPUs (AMD EPYC, Intel Xeon).", "single points in VASP, in rev-vdW-DF2, optB88-vdW, BEEF-vdW, 5 runs (16 to 24 atoms): 1,363 to 2,184 s each on 16 vCPUs (AMD EPYC, Intel Xeon).", "single points in VASP, in r²SCAN+rVV10, 6 runs (16 to 59 atoms): 1,688 to 10,343 s each on 32 vCPUs (AMD EPYC, Intel Xeon).", "single points in VASP, in rev-vdW-DF2, with spin, 3 runs (51 to 59 atoms): 674 to 1,026 s each on 32 vCPUs (AMD EPYC, Intel Xeon)."]}